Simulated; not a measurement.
{"formula": "Rh4ZnGe2", "space_group": "P4/mmm", "property": "plasma frequency and Fermi velocity", "method": {"name": "r²SCAN", "program": "The DFT code and BoltzTraP2 26.3.1", "known_error": "In our tests on 28 metals, its plasma frequencies missed the measured ones by 13% in the median and were mostly too high, most of all in the magnets Fe and FeSn, at 1.7 and 2.6 times the measured."}, "notes": ["BoltzTraP2 interpolated the bands from 189 irreducible k-points. The sums over the Fermi surface are at 300 K, without spin–orbit coupling. The plasma frequency is Drude's, unscreened. All electrons are taken to have one mean free path λ, which isn't calculated. Correlations that make electrons heavier are left out."], "structure": {"cell": {"a": 4.142, "c": 5.834}, "sites": [["Rh", "4i", 0, 0.5, 0.2549], ["Zn", "1a", 0, 0, 0], ["Ge", "1b", 0, 0, 0.5], ["Ge", "1c", 0.5, 0.5, 0]], "relaxed_in": "r²SCAN", "starting_structure": "a guess, made by putting other elements into another crystal's structure, and relaxing or resizing it with learned potentials"}, "values": {"plasma_frequency_eV": 5.95, "rms_fermi_velocity_1e5_m_per_s": 7.71, "resistivity_times_mean_free_path_1e-16_ohm_m2": 11.3, "lowest_plasma_frequency_eV": 5.77, "highest_plasma_frequency_eV": 6.04, "resistivity_times_mean_free_path_along_best_axis_1e-16_ohm_m2": 10.9, "resistivity_times_mean_free_path_along_worst_axis_1e-16_ohm_m2": 12.2}, "ground_state": {"method": "r²SCAN", "program": "dft", "energy_above_hull_meV_per_atom": 11, "magnetic_order": "none"}, "notes_on_the_results": {"notes": ["The plasma frequency is 6.04 eV in the ab plane and 5.77 along c, with a root mean square of 5.95. On their own k-mesh, these sums have 0.33 states per eV and atom at the Fermi level.", "The resistivity times λ is 10.9 × 10⁻¹⁶ Ω m² in the ab plane and 12.2 along c, with a harmonic mean of 11.3."]}, "run_times": {"this_property": ["r²SCAN single point with band energies, 2 runs (7 atoms, 490 k-points): 14 s (bands at 84 k-points) and 15 s (bands at 189 k-points) on 4 vCPUs (AMD EPYC).", "r²SCAN single point with band energies (7 atoms, 490 k-points, bands at 320 k-points): 10 s on 16 vCPUs (AMD EPYC).", "BoltzTraP2, band interpolation and Boltzmann transport, 2 runs (7 atoms, 7 bands): 12 s (84 irreducible k-points) and 13 s (189 irreducible k-points) on 4 vCPUs (Intel Xeon).", "Together these used 6.3 vCPU-minutes."]}}